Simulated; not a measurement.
{"formula": "Y4Ti3O12", "space_group": "P-1", "property": "infrared spectrum", "method": {"name": "r²SCAN, from the harmonic vibrations at Γ and the Born charges", "program": "dft", "known_error": "In our tests of r²SCAN on 200 measured infrared and Raman lines of 41 crystals, half of the frequencies were within 1.6% and nine in ten within 7%, soft ones worst, but no intensity was compared with a measurement."}, "notes": ["By symmetry, the optical modes are 57Ag, seen in Raman spectra alone; and 54Au, seen in infrared spectra alone.", "Only a few kinds of bond are examined in naming a mode's motion, so it may also stretch others.", "The lines are at their harmonic, transverse frequencies. Stability away from Γ wasn't calculated. Intensities are areas, averaged over directions and for a mole of the formula as it's written. A relative one has the largest as 100, and is null where symmetry forbids the line. Only the main shares of the kinetic energy are given.", "The remaining notes are on the crystal's structure and ground state.", "In a wide-gap oxide of Ti, V, Nb, Ta, Mo or W, the gap in r²SCAN is typically 0 to 15% below the measured edge of absorption, by our tests."], "caution": "Some of these results are doubtful; see the notes after them.", "values": {"infrared_active_lines": 54, "strongest_line_cm-1": 542, "its_intensity_km_per_mol": 1449, "total_intensity_km_per_mol": 21680, "highest_polar_longitudinal_frequency_cm-1": 836, "lines": [{"frequency_cm-1": 75, "symmetry": "Au", "relative_intensity": 2, "raman_active": false, "kinetic_energy": "Y 47%, O 30%, Ti 23%"}, {"frequency_cm-1": 80, "symmetry": "Ag", "relative_intensity": null, "raman_active": true, "kinetic_energy": "Y 56%, Ti 23%, O 20%"}, {"frequency_cm-1": 88, "symmetry": "Au", "relative_intensity": 0, "raman_active": false, "kinetic_energy": "Y 58%, O 30%"}, {"frequency_cm-1": 97, "symmetry": "Ag", "relative_intensity": null, "raman_active": true, "kinetic_energy": "Y 65%, O 20%, Ti 15%"}, {"frequency_cm-1": 112, "symmetry": "Ag", "relative_intensity": null, "raman_active": true, "kinetic_energy": "Y 78%"}, {"frequency_cm-1": 121, "symmetry": "Ag", "relative_intensity": null, "raman_active": true, "kinetic_energy": "Y 49%, O 40%"}, {"frequency_cm-1": 123, "symmetry": "Au", "relative_intensity": 4, "raman_active": false, "kinetic_energy": "Y 74%, O 18%"}, {"frequency_cm-1": 127, "symmetry": "Ag", "relative_intensity": null, "raman_active": true, "kinetic_energy": "Y 73%"}, {"frequency_cm-1": 129, "symmetry": "Au", "relative_intensity": 1, "raman_active": false, "kinetic_energy": "Y 65%, O 23%"}, {"frequency_cm-1": 135, "symmetry": "Ag", "relative_intensity": null, "raman_active": true, "kinetic_energy": "Y 48%, Ti 29%, O 23%"}, {"frequency_cm-1": 144, "symmetry": "Au", "relative_intensity": 5, "raman_active": false, "kinetic_energy": "Y 66%, Ti 22%"}, {"frequency_cm-1": 152, "symmetry": "Ag", "relative_intensity": null, "raman_active": true, "kinetic_energy": "Y 74%, O 16%"}, {"frequency_cm-1": 157, "symmetry": "Ag", "relative_intensity": null, "raman_active": true, "kinetic_energy": "Y 62%, O 23%, Ti 16%"}, {"frequency_cm-1": 158, "symmetry": "Au", "relative_intensity": 4, "raman_active": false, "kinetic_energy": "Y 67%, O 21%"}, {"frequency_cm-1": 167, "symmetry": "Au", "relative_intensity": 6, "raman_active": false, "kinetic_energy": "Y 68%, O 20%"}, {"frequency_cm-1": 167, "symmetry": "Ag", "relative_intensity": null, "raman_active": true, "kinetic_energy": "Y 68%, Ti 18%"}, {"frequency_cm-1": 169, "symmetry": "Ag", "relative_intensity": null, "raman_active": true, "kinetic_energy": "Y 47%, O 33%, Ti 20%"}, {"frequency_cm-1": 170, "symmetry": "Au", "relative_intensity": 0, "raman_active": false, "kinetic_energy": "Y 66%, O 19%"}, {"frequency_cm-1": 175, "symmetry": "Ag", "relative_intensity": null, "raman_active": true, "kinetic_energy": "Y 50%, Ti 31%, O 19%"}, {"frequency_cm-1": 178, "symmetry": "Au", "relative_intensity": 12, "raman_active": false, "kinetic_energy": "O 44%, Y 42%"}, {"frequency_cm-1": 187, "symmetry": "Ag", "relative_intensity": null, "raman_active": true, "kinetic_energy": "Y 42%, Ti 35%, O 23%"}, {"frequency_cm-1": 188, "symmetry": "Au", "relative_intensity": 1, "raman_active": false, "kinetic_energy": "Y 37%, Ti 32%, O 31%"}, {"frequency_cm-1": 195, "symmetry": "Ag", "relative_intensity": null, "raman_active": true, "kinetic_energy": "Y 66%, O 24%"}, {"frequency_cm-1": 201, "symmetry": "Au", "relative_intensity": 6, "raman_active": false, "kinetic_energy": "Y 44%, O 36%, Ti 20%"}, {"frequency_cm-1": 208, "symmetry": "Ag", "relative_intensity": null, "raman_active": true, "kinetic_energy": "Y 44%, O 30%, Ti 26%"}, {"frequency_cm-1": 212, "symmetry": "Au", "relative_intensity": 48, "raman_active": false, "kinetic_energy": "O 58%, Y 32%"}, {"frequency_cm-1": 216, "symmetry": "Au", "relative_intensity": 23, "raman_active": false, "kinetic_energy": "O 68%, Ti 18%"}, {"frequency_cm-1": 225, "symmetry": "Ag", "relative_intensity": null, "raman_active": true, "kinetic_energy": "O 41%, Y 33%, Ti 26%"}, {"frequency_cm-1": 226, "symmetry": "Au", "relative_intensity": 41, "raman_active": false, "kinetic_energy": "O 45%, Y 33%, Ti 21%"}, {"frequency_cm-1": 227, "symmetry": "Ag", "relative_intensity": null, "raman_active": true, "kinetic_energy": "O 63%, Y 25%"}, {"frequency_cm-1": 233, "symmetry": "Au", "relative_intensity": 40, "raman_active": false, "kinetic_energy": "O 66%, Y 28%"}, {"frequency_cm-1": 235, "symmetry": "Ag", "relative_intensity": null, "raman_active": true, "kinetic_energy": "O 42%, Ti 33%, Y 26%"}, {"frequency_cm-1": 237, "symmetry": "Au", "relative_intensity": 4, "raman_active": false, "kinetic_energy": "Ti 40%, O 40%, Y 19%"}, {"frequency_cm-1": 242, "symmetry": "Au", "relative_intensity": 20, "raman_active": false, "kinetic_energy": "O 56%, Y 29%"}, {"frequency_cm-1": 243, "symmetry": "Ag", "relative_intensity": null, "raman_active": true, "kinetic_energy": "O 57%, Y 32%"}, {"frequency_cm-1": 247, "symmetry": "Ag", "relative_intensity": null, "raman_active": true, "kinetic_energy": "O 42%, Y 34%, Ti 24%"}, {"frequency_cm-1": 250, "symmetry": "Au", "relative_intensity": 65, "raman_active": false, "kinetic_energy": "O 47%, Y 31%, Ti 22%"}, {"frequency_cm-1": 253, "symmetry": "Au", "relative_intensity": 66, "raman_active": false, "kinetic_energy": "O 47%, Y 34%, Ti 20%"}, {"frequency_cm-1": 260, "symmetry": "Ag", "relative_intensity": null, "raman_active": true, "kinetic_energy": "O 73%, Y 19%"}, {"frequency_cm-1": 269, "symmetry": "Ag", "relative_intensity": null, "raman_active": true, "kinetic_energy": "O 72%, Ti 21%"}, {"frequency_cm-1": 271, "symmetry": "Au", "relative_intensity": 37, "raman_active": false, "kinetic_energy": "O 39%, Y 39%, Ti 23%"}, {"frequency_cm-1": 276, "symmetry": "Ag", "relative_intensity": null, "raman_active": true, "kinetic_energy": "O 45%, Y 31%, Ti 24%"}, {"frequency_cm-1": 290, "symmetry": "Ag", "relative_intensity": null, "raman_active": true, "kinetic_energy": "O 62%, Y 25%"}, {"frequency_cm-1": 291, "symmetry": "Au", "relative_intensity": 11, "raman_active": false, "kinetic_energy": "O 56%, Ti 26%, Y 19%"}, {"frequency_cm-1": 293, "symmetry": "Ag", "relative_intensity": null, "raman_active": true, "kinetic_energy": "O 54%, Y 36%"}, {"frequency_cm-1": 295, "symmetry": "Au", "relative_intensity": 15, "raman_active": false, "kinetic_energy": "O 60%, Y 25%, Ti 15%"}, {"frequency_cm-1": 300, "symmetry": "Ag", "relative_intensity": null, "raman_active": true, "kinetic_energy": "O 56%, Ti 31%"}, {"frequency_cm-1": 305, "symmetry": "Au", "relative_intensity": 10, "raman_active": false, "kinetic_energy": "O 59%, Ti 30%"}, {"frequency_cm-1": 310, "symmetry": "Au", "relative_intensity": 2, "raman_active": false, "kinetic_energy": "O 68%, Ti 20%"}, {"frequency_cm-1": 311, "symmetry": "Ag", "relative_intensity": null, "raman_active": true, "kinetic_energy": "O 90%"}, {"frequency_cm-1": 317, "symmetry": "Au", "relative_intensity": 26, "raman_active": false, "kinetic_energy": "O 79%"}, {"frequency_cm-1": 321, "symmetry": "Ag", "relative_intensity": null, "raman_active": true, "kinetic_energy": "O 69%, Ti 22%"}, {"frequency_cm-1": 323, "symmetry": "Ag", "relative_intensity": null, "raman_active": true, "kinetic_energy": "O 80%"}, {"frequency_cm-1": 333, "symmetry": "Ag", "relative_intensity": null, "raman_active": true, "kinetic_energy": "O 55%, Ti 33%"}, {"frequency_cm-1": 333, "symmetry": "Au", "relative_intensity": 20, "raman_active": false, "kinetic_energy": "O 88%"}, {"frequency_cm-1": 338, "symmetry": "Au", "relative_intensity": 15, "raman_active": false, "kinetic_energy": "O 72%, Ti 23%"}, {"frequency_cm-1": 343, "symmetry": "Au", "relative_intensity": 1, "raman_active": false, "kinetic_energy": "O 75%, Ti 20%"}, {"frequency_cm-1": 346, "symmetry": "Ag", "relative_intensity": null, "raman_active": true, "kinetic_energy": "O 71%, Ti 24%"}, {"frequency_cm-1": 355, "symmetry": "Ag", "relative_intensity": null, "raman_active": true, "kinetic_energy": "O 91%"}, {"frequency_cm-1": 358, "symmetry": "Au", "relative_intensity": 59, "raman_active": false, "kinetic_energy": "O 87%"}, {"frequency_cm-1": 362, "symmetry": "Ag", "relative_intensity": null, "raman_active": true, "kinetic_energy": "O 72%, Ti 23%"}, {"frequency_cm-1": 363, "symmetry": "Au", "relative_intensity": 18, "raman_active": false, "kinetic_energy": "O 90%"}, {"frequency_cm-1": 364, "symmetry": "Au", "relative_intensity": 9, "raman_active": false, "kinetic_energy": "O 82%"}, {"frequency_cm-1": 373, "symmetry": "Ag", "relative_intensity": null, "raman_active": true, "kinetic_energy": "O 84%"}, {"frequency_cm-1": 377, "symmetry": "Ag", "relative_intensity": null, "raman_active": true, "kinetic_energy": "O 81%"}, {"frequency_cm-1": 383, "symmetry": "Au", "relative_intensity": 39, "raman_active": false, "kinetic_energy": "O 71%, Ti 27%"}, {"frequency_cm-1": 393, "symmetry": "Ag", "relative_intensity": null, "raman_active": true, "kinetic_energy": "O 85%"}, {"frequency_cm-1": 395, "symmetry": "Au", "relative_intensity": 34, "raman_active": false, "kinetic_energy": "O 86%"}, {"frequency_cm-1": 397, "symmetry": "Ag", "relative_intensity": null, "raman_active": true, "kinetic_energy": "O 87%"}, {"frequency_cm-1": 405, "symmetry": "Au", "relative_intensity": 13, "raman_active": false, "kinetic_energy": "O 92%"}, {"frequency_cm-1": 416, "symmetry": "Au", "relative_intensity": 29, "raman_active": false, "kinetic_energy": "O 90%"}, {"frequency_cm-1": 417, "symmetry": "Ag", "relative_intensity": null, "raman_active": true, "kinetic_energy": "O 84%"}, {"frequency_cm-1": 422, "symmetry": "Au", "relative_intensity": 86, "raman_active": false, "kinetic_energy": "O 75%, Ti 19%"}, {"frequency_cm-1": 423, "symmetry": "Ag", "relative_intensity": null, "raman_active": true, "kinetic_energy": "O 92%"}, {"frequency_cm-1": 431, "symmetry": "Ag", "relative_intensity": null, "raman_active": true, "kinetic_energy": "O 91%"}, {"frequency_cm-1": 435, "symmetry": "Au", "relative_intensity": 63, "raman_active": false, "kinetic_energy": "O 75%, Ti 23%"}, {"frequency_cm-1": 438, "symmetry": "Ag", "relative_intensity": null, "raman_active": true, "kinetic_energy": "O 86%"}, {"frequency_cm-1": 443, "symmetry": "Au", "relative_intensity": 47, "raman_active": false, "kinetic_energy": "O 85%"}, {"frequency_cm-1": 444, "symmetry": "Ag", "relative_intensity": null, "raman_active": true, "kinetic_energy": "O 92%"}, {"frequency_cm-1": 452, "symmetry": "Au", "relative_intensity": 14, "raman_active": false, "kinetic_energy": "O 91%"}, {"frequency_cm-1": 453, "symmetry": "Ag", "relative_intensity": null, "raman_active": true, "kinetic_energy": "O 87%"}, {"frequency_cm-1": 461, "symmetry": "Au", "relative_intensity": 15, "raman_active": false, "kinetic_energy": "O 90%"}, {"frequency_cm-1": 464, "symmetry": "Ag", "relative_intensity": null, "raman_active": true, "kinetic_energy": "O 91%"}, {"frequency_cm-1": 477, "symmetry": "Ag", "relative_intensity": null, "raman_active": true, "kinetic_energy": "O 93%"}, {"frequency_cm-1": 478, "symmetry": "Au", "relative_intensity": 48, "raman_active": false, "kinetic_energy": "O 90%"}, {"frequency_cm-1": 507, "symmetry": "Au", "relative_intensity": 39, "raman_active": false, "kinetic_energy": "O 88%"}, {"frequency_cm-1": 514, "symmetry": "Ag", "relative_intensity": null, "raman_active": true, "kinetic_energy": "O 78%, Ti 22%"}, {"frequency_cm-1": 523, "symmetry": "Au", "relative_intensity": 51, "raman_active": false, "kinetic_energy": "O 91%", "motion": "stretches Ti–O"}, {"frequency_cm-1": 534, "symmetry": "Ag", "relative_intensity": null, "raman_active": true, "kinetic_energy": "O 87%", "motion": "stretches Ti–O"}, {"frequency_cm-1": 538, "symmetry": "Ag", "relative_intensity": null, "raman_active": true, "kinetic_energy": "O 89%"}, {"frequency_cm-1": 542, "symmetry": "Au", "relative_intensity": 100, "raman_active": false, "kinetic_energy": "O 83%, Ti 15%", "motion": "stretches Ti–O"}, {"frequency_cm-1": 560, "symmetry": "Au", "relative_intensity": 12, "raman_active": false, "kinetic_energy": "O 86%"}, {"frequency_cm-1": 568, "symmetry": "Ag", "relative_intensity": null, "raman_active": true, "kinetic_energy": "O 77%, Ti 22%", "motion": "stretches Ti–O"}, {"frequency_cm-1": 582, "symmetry": "Au", "relative_intensity": 68, "raman_active": false, "kinetic_energy": "O 87%", "motion": "stretches Ti–O"}, {"frequency_cm-1": 582, "symmetry": "Ag", "relative_intensity": null, "raman_active": true, "kinetic_energy": "O 84%, Ti 16%", "motion": "stretches Ti–O"}, {"frequency_cm-1": 598, "symmetry": "Au", "relative_intensity": 10, "raman_active": false, "kinetic_energy": "O 82%, Ti 16%", "motion": "stretches Ti–O"}, {"frequency_cm-1": 617, "symmetry": "Ag", "relative_intensity": null, "raman_active": true, "kinetic_energy": "O 88%", "motion": "stretches Ti–O"}, {"frequency_cm-1": 620, "symmetry": "Au", "relative_intensity": 46, "raman_active": false, "kinetic_energy": "O 85%", "motion": "stretches Ti–O"}, {"frequency_cm-1": 631, "symmetry": "Ag", "relative_intensity": null, "raman_active": true, "kinetic_energy": "O 88%"}, {"frequency_cm-1": 637, "symmetry": "Au", "relative_intensity": 46, "raman_active": false, "kinetic_energy": "O 85%", "motion": "stretches Ti–O"}, {"frequency_cm-1": 656, "symmetry": "Ag", "relative_intensity": null, "raman_active": true, "kinetic_energy": "O 82%, Ti 17%", "motion": "stretches Ti–O"}, {"frequency_cm-1": 671, "symmetry": "Au", "relative_intensity": 60, "raman_active": false, "kinetic_energy": "O 65%, Ti 34%", "motion": "stretches Ti–O"}, {"frequency_cm-1": 687, "symmetry": "Ag", "relative_intensity": null, "raman_active": true, "kinetic_energy": "O 80%, Ti 18%", "motion": "stretches Ti–O"}, {"frequency_cm-1": 702, "symmetry": "Au", "relative_intensity": 63, "raman_active": false, "kinetic_energy": "O 87%", "motion": "stretches Ti–O"}, {"frequency_cm-1": 709, "symmetry": "Ag", "relative_intensity": null, "raman_active": true, "kinetic_energy": "O 84%", "motion": "stretches Ti–O"}, {"frequency_cm-1": 712, "symmetry": "Au", "relative_intensity": 2, "raman_active": false, "kinetic_energy": "O 88%", "motion": "stretches Ti–O"}, {"frequency_cm-1": 738, "symmetry": "Ag", "relative_intensity": null, "raman_active": true, "kinetic_energy": "O 86%", "motion": "stretches Ti–O"}, {"frequency_cm-1": 781, "symmetry": "Au", "relative_intensity": 36, "raman_active": false, "kinetic_energy": "O 94%", "motion": "stretches Ti–O"}, {"frequency_cm-1": 793, "symmetry": "Ag", "relative_intensity": null, "raman_active": true, "kinetic_energy": "O 88%", "motion": "stretches Ti–O"}, {"frequency_cm-1": 808, "symmetry": "Ag", "relative_intensity": null, "raman_active": true, "kinetic_energy": "O 86%", "motion": "stretches Ti–O"}, {"frequency_cm-1": 822, "symmetry": "Au", "relative_intensity": 2, "raman_active": false, "kinetic_energy": "O 83%, Ti 15%", "motion": "stretches Ti–O"}]}, "structure": {"cell": {"a": 6.171, "b": 6.386, "c": 12.791, "alpha": 99.35, "beta": 102.93, "gamma": 96.06}, "sites": [["Y", "2i", 0.1067, 0.1364, 0.4063], ["Y", "2i", 0.2251, 0.3956, 0.688], ["Y", "2i", 0.209, 0.402, 0.1808], ["Y", "2i", 0.3724, 0.709, 0.9569], ["Ti", "2i", 0.0625, 0.1518, 0.8946], ["Ti", "2i", 0.3286, 0.646, 0.443], ["Ti", "2i", 0.4981, 0.9738, 0.7155], ["O", "2i", 0.0242, 0.7765, 0.98], ["O", "2i", 0.0941, 0.4077, 0.8447], ["O", "2i", 0.0914, 0.432, 0.3403], ["O", "2i", 0.0922, 0.8064, 0.4581], ["O", "2i", 0.1742, 0.0315, 0.2148], ["O", "2i", 0.2166, 0.0507, 0.6998], ["O", "2i", 0.4136, 0.5376, 0.0901], ["O", "2i", 0.33, 0.4321, 0.5331], ["O", "2i", 0.3303, 0.0649, 0.9311], ["O", "2i", 0.4083, 0.7129, 0.3139], ["O", "2i", 0.4375, 0.7224, 0.7702], ["O", "2i", 0.4847, 0.1384, 0.419]], "relaxed_in": "r²SCAN", "starting_structure": "a guess, made by putting other elements into a known structure and scaling its cell"}, "ground_state": {"method": "r²SCAN", "program": "dft", "energy_above_hull_meV_per_atom": 57, "magnetic_order": "none"}, "notes_on_the_results": {"notes": ["The second strongest line, at 422 cm⁻¹, is 86% as strong as the strongest, so a small error could make them change places.", "The Born charges, as means over directions and each element's atoms, are 3.95 for Y, 4.68 for Ti and −2.48 for O. A line's dipole needn't follow from the mean Born charges, since their principal values run from 3.14 to 4.76 for Y, from 3.52 to 5.88 for Ti and from −4.26 to −1.17 for O.", "The remaining notes are on the crystal's structure and ground state.", "The crystal's relaxation moved far from the starting structure."]}, "run_times": {"this_property": ["r²SCAN DFPT Γ-point phonons, permittivity and Born charges with their ground state (38 atoms, 24 k-points, further k-points of its own for the field's response): 1.9 min on 16 vCPUs (AMD EPYC)."]}}